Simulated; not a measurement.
{"material": "Fm-3m Ir(110) on Pnnm InS(100)", "family": "metals on semiconductors and insulators", "design": {"substrate": "InS", "film": "Ir", "fit": 1}, "method": "One abrupt interface between two stoichiometric slabs in vacuum, at 0 K, with the film strained to the substrate. Indices are on the axes of each space group's standard setting. Each crystal was relaxed beforehand in r²SCAN+rVV10 in VASP. The learned potential PET-MAD ranked its faces and endings, and with D3 chose the arrangement, and but for magnetic metals and some other magnets set the film's thinning and inner displacements and each slab's far face, which DFT holds as they are. r²SCAN+rVV10 in our DFT code (PAW, 480 eV, dipole correction) relaxed up to 6 Å on each side of the interface, and the same atoms of each slab alone, for up to three pairs of endings. The values are those of the pair with the highest work of separation less the cost of its two cuts, which is the potential's less what the bare slabs gain in DFT. Band edges are those of the unstrained bulk crystals in HSE06, plus any spin–orbit shift from r²SCAN in VASP, lined up by the atoms' potentials in each slab's middle, and followed to the interface along any field there.", "check_against_measurements": {"summary": "The barriers were compared with published measurements on 249 pairs, whatever face was measured and with a pair's two barriers related by its measured gap, and were 0.45 eV off for electrons and 0.53 for holes (root mean square), with the largest misses on wide gaps. Their differences between two substrates under one metal beat predicting none, though for electrons only narrowly without the gaps of over 5 eV, but those between two metals on one substrate didn't: they were 0.44 eV off against 0.38, though 70% of those measured at 0.2 eV or more had the right sign. The works were compared with those of 62 pairs, mostly from liquid drops on ceramics or glass and then raised by 28% (the median by which the solid metals' calculated surface energies exceed their liquids' measured surface tensions), and were 0.76 J/m² too high on average, most of all on nitrides, SiC and diamond, and their differences were worse than predicting none (1.04 against 0.54 J/m²). The dipole is unchecked. Where two metals' barriers were calculated to differ by 0.65 eV or more, the measured difference was typically a third of that, so a ranking of metals is the calculation's, and may not hold in real contacts. The 25 electron barriers that were calculated at 0.6 eV or less, with 1.5 eV or more for holes, were 0.5 eV too low on average. About a fifth of the library was added after this comparison: most of its magnets, ordered alloys and semimetals, every crystal of over 24 atoms, and those with Pr, Nd or a noble gas. Eleven electron barriers with those metals, seven of them Cr's, were then 0.77 eV off, or 0.43 without Cr on BN, which was 2.2 eV too low. Three more were stopped unfinished.", "properties": {"electron barrier": {"bar": "missed, with an error in a change of substrate of 0.63 eV, against a bar of 0.40 and 1.31 for predicting no change", "least_change_taken_as_resolved": "0.65 eV"}, "hole barrier": {"bar": "missed, with an error in a change of substrate of 0.80 eV, against a bar of 0.40 and 1.71 for predicting no change", "least_change_taken_as_resolved": "0.8 eV"}}, "failed": {"a barrier's change between two metals on one substrate": "an error of 0.44 eV, against a bar of 0.40 and 0.38 for predicting no change", "work of separation": "an error in a change of 1.04 J/m², against a bar of 0.45 and 0.54 for predicting no change"}}, "known_limit": "Against measurements of liquid metals on crystals with a gap, this method's works of separation did worse than predicting no change. They are those of ideal, clean faces, and can be many times the measured ones, above all on diamond, SiC and nitrides.", "warnings": ["Nothing tests how far the two crystals would react in time, or whether this interface could be grown. Other faces, endings or oxygen contents can give very different values."], "caution": "Some of these results are doubtful; see the notes after them.", "substrate": {"formula": "InS", "space_group": "Pnnm", "lattice_lengths_A": [4.488, 10.7, 3.954], "face": "(100)", "cells_in_the_ending": 1, "outer_planes_before_relaxing": "S, In at 1.6 Å, S at 2.2 Å, In at 2.7 Å (the cut goes through a plane of S₂, and leaves it partly filled, with S)", "on_the_relaxed_bare_face": "each element's outermost atom lies at a depth of 0.0 Å for S and 1.3 Å for In", "hse06_gap_eV": 1.89, "r2scan_rvv10_gap_without_spin_orbit_coupling_eV": 1.48, "spin_orbit_coupling_included": true, "bare_ionisation_energy_eV": 7.28, "bare_electron_affinity_eV": 5.4}, "film": {"formula": "Ir", "space_group": "Fm-3m", "lattice_lengths_A": [3.833, 3.833, 3.833], "face": "(110)", "cells_in_the_ending": 1, "outer_planes_before_relaxing": "Ir, Ir at 1.4 Å, Ir at 2.7 Å", "note": "The lattice lengths are the unstrained crystal's, and the bare levels the strained film's.", "bare_work_function_eV": 5.1}, "fit": "4 cells of Ir(110) on 1 of InS(100), with [001] along [001], in 42.3 Å² and 76 atoms; the film is strained by +3.2% and −1.3% in the plane and −0.5% along its normal", "values": {"electron_barrier_eV": 0.34, "hole_barrier_eV": 1.55, "work_of_separation_J_per_m2": 2.55, "shortest_distance_across_A": 2.23, "interface_dipole_eV": -0.64}, "standard_errors": {}, "definitions": {"electron_barrier_eV": "The substrate's conduction edge less the Fermi level.", "hole_barrier_eV": "The Fermi level less the substrate's valence edge.", "work_of_separation_J_per_m2": "The energy to part the interface into two relaxed slabs, with the film still strained.", "shortest_distance_across_A": "The shortest distance between an atom of the substrate and one of the film.", "interface_dipole_eV": "How far joining raises the film's levels against the substrate's, from where a common vacuum level puts them."}, "search": ["the learned potential PET-MAD, with D3's dispersion, relaxed 32 placings, and has a work of separation of 2.33 J/m² for this one", "InS ends, before relaxing and in one cell of its face, in S, In at 1.6 Å, S at 2.2 Å, In at 2.7 Å (the cut goes through a plane of S₂, and leaves it partly filled, with S)"], "other_endings": [], "bonding": "shortest distance across 2.23 Å (Ir–S, the film's atom first); contacts within 1.17 times their covalent radii and 0.7 Å of both atoms' shortest: Ir–S 7.1 per nm² at 2.23–2.40 Å, Ir–In 14.2 per nm² at 2.64–3.04 Å", "structure": {"cell_A": [[3.954, 0.0, 0.0], [0.0, 10.7, 0.0], [0.0, 0.0, 50.4]], "symbols": "S In S In In S S In In S S In In S S In In S S In In S S In In S S In In S S In In S S In In S In S Ir Ir Ir Ir Ir Ir Ir Ir Ir Ir Ir Ir Ir Ir Ir Ir Ir Ir Ir Ir Ir Ir Ir Ir Ir Ir Ir Ir Ir Ir Ir Ir Ir Ir Ir Ir", "substrate_atoms": 40, "positions_from_the_learned_potential_A": [[0.0, 6.6, 7.49], [1.98, 6.92, 8.82], [1.98, 9.19, 9.97], [1.97, 4.71, 10.69], [0.0, 9.35, 11.53], [3.95, 3.4, 11.69], [0.01, 6.92, 12.35], [3.95, 1.15, 12.83], [1.98, 6.64, 13.96], [1.98, 1.64, 14.39], [1.98, 9.06, 14.56], [1.98, 4.07, 15.03], [0.0, 9.42, 16.16], [0.0, 3.71, 16.63], [0.0, 6.99, 16.8], [0.0, 1.28, 17.28], [1.98, 6.62, 18.4], [1.98, 1.64, 18.88], [1.98, 9.06, 19.05], [1.98, 4.07, 19.52], [0.0, 9.42, 20.64], [0.0, 3.71, 21.12], [0.0, 6.99, 21.29], [0.0, 1.28, 21.76], [1.98, 6.62, 22.89], [1.98, 1.64, 23.36], [1.98, 9.06, 23.53], [1.98, 4.07, 24.01], [0.0, 9.42, 25.13], [3.95, 3.69, 25.64], [3.92, 6.97, 25.62], [0.06, 1.26, 26.34], [1.95, 6.72, 27.21], [2.02, 1.73, 27.95], [1.53, 8.66, 28.54], [2.36, 4.26, 28.37], [1.48, 7.54, 30.73], [0.3, 4.06, 30.07], [1.47, 1.7, 30.56], [3.51, 10.46, 30.45], [3.46, 1.26, 42.91], [1.48, 2.6, 41.75], [3.46, 1.26, 40.35], [1.48, 2.6, 38.98], [3.45, 1.26, 37.66], [1.48, 2.6, 36.32], [3.45, 1.26, 34.92], [1.49, 2.62, 33.58], [3.43, 1.27, 32.29], [3.46, 3.94, 42.91], [1.48, 5.28, 41.75], [3.46, 3.94, 40.35], [1.48, 5.28, 38.98], [3.45, 3.94, 37.66], [1.48, 5.27, 36.32], [3.46, 3.93, 34.94], [1.49, 5.28, 33.58], [3.48, 3.98, 32.3], [3.46, 6.61, 42.91], [1.48, 7.95, 41.75], [3.46, 6.61, 40.35], [1.48, 7.95, 38.98], [3.45, 6.61, 37.66], [1.48, 7.95, 36.33], [3.45, 6.6, 34.97], [1.49, 7.95, 33.63], [3.45, 6.62, 32.35], [3.46, 9.29, 42.91], [1.48, 10.63, 41.75], [3.46, 9.29, 40.35], [1.48, 10.62, 38.98], [3.45, 9.29, 37.66], [1.48, 10.63, 36.32], [3.46, 9.29, 34.95], [1.47, 10.62, 33.63], [3.48, 9.25, 32.31]], "relaxed_positions_A": [[0.0, 6.6, 7.49], [1.98, 6.92, 8.82], [1.98, 9.19, 9.97], [1.97, 4.71, 10.69], [0.0, 9.35, 11.53], [3.95, 3.4, 11.69], [0.01, 6.92, 12.35], [3.95, 1.15, 12.83], [1.98, 6.64, 13.96], [1.98, 1.64, 14.39], [1.98, 9.06, 14.56], [1.98, 4.07, 15.03], [0.0, 9.42, 16.16], [0.0, 3.71, 16.63], [0.0, 6.99, 16.8], [0.0, 1.28, 17.28], [1.98, 6.62, 18.4], [1.98, 1.64, 18.88], [1.98, 9.06, 19.05], [1.98, 4.07, 19.52], [0.0, 9.42, 20.64], [0.0, 3.71, 21.12], [0.0, 6.99, 21.29], [0.0, 1.28, 21.76], [1.98, 6.62, 22.89], [1.98, 1.64, 23.36], [1.98, 9.06, 23.53], [1.98, 4.07, 24.01], [0.0, 9.42, 25.13], [3.95, 3.65, 25.62], [3.92, 6.96, 25.6], [0.06, 1.22, 26.4], [1.95, 6.73, 27.21], [2.03, 1.73, 27.97], [1.47, 8.68, 28.49], [2.4, 4.27, 28.32], [1.48, 7.67, 30.76], [0.31, 4.17, 30.05], [1.47, 1.88, 30.65], [3.49, 10.5, 30.47], [3.45, 1.24, 42.9], [1.47, 2.58, 41.74], [3.45, 1.24, 40.34], [1.47, 2.58, 38.97], [3.45, 1.24, 37.66], [1.47, 2.57, 36.31], [3.45, 1.24, 34.93], [1.47, 2.6, 33.61], [3.44, 1.25, 32.3], [3.45, 3.92, 42.9], [1.47, 5.25, 41.74], [3.45, 3.91, 40.34], [1.47, 5.25, 38.97], [3.45, 3.91, 37.66], [1.47, 5.25, 36.3], [3.46, 3.92, 34.93], [1.47, 5.25, 33.58], [3.47, 3.97, 32.3], [3.45, 6.59, 42.9], [1.47, 7.93, 41.74], [3.45, 6.59, 40.34], [1.47, 7.93, 38.97], [3.45, 6.59, 37.66], [1.48, 7.92, 36.31], [3.45, 6.58, 34.97], [1.48, 7.93, 33.63], [3.44, 6.58, 32.34], [3.45, 9.27, 42.9], [1.47, 10.6, 41.74], [3.45, 9.26, 40.34], [1.47, 10.6, 38.97], [3.45, 9.26, 37.66], [1.47, 10.6, 36.31], [3.45, 9.26, 34.95], [1.46, 10.59, 33.65], [3.47, 9.23, 32.3]], "largest_force_eV_per_A": 0.072}, "notes_on_the_results": {"warnings": ["InS's bare levels, and so the dipole, are those of its partly filled plane, and may be far from a real surface's. So may the line-up, where the crystals hardly bond.", "The joined cell has rearranged, moving an atom of S in InS by 3.0 Å, and another search could end elsewhere.", "The crystals have begun to react or mix, and the values include that. These atoms have lost at least half of their shortest bonds to their own crystal, and are bonded to the other: 1 In of InS (from S to Ir)."]}, "run_times": ["structure search with the learned potential PET-MAD and D3 (76 atoms): 199 s on 16 vCPUs (AMD EPYC).", "r²SCAN+rVV10 potentials and edges of a bulk crystal in our DFT code (8 atoms): 10 s on 16 vCPUs (Intel Xeon).", "HSE06 band edges of a bulk crystal in our DFT code (8 atoms): 8 s on 16 vCPUs (AMD EPYC).", "r²SCAN+rVV10 relaxation of a slab in our DFT code, 3 runs (36 to 76 atoms): 39 to 200 s each on 16 vCPUs (AMD EPYC).", "r²SCAN+rVV10 single point of a slab in our DFT code, 3 runs (36 to 76 atoms): 17 to 193 s each on 16 vCPUs (AMD EPYC)."]}